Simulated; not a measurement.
{"formula": "BaAgF5", "space_group": "P-1", "property": "elastic stiffness", "method": {"name": "r²SCAN, from the stresses under strains of about 1% with the atoms relaxed, at 0 K", "program": "dft", "known_error": "In our tests of r²SCAN on semiconductors and insulators without moments, the bulk modulus was typically 6% from the measured one (167 crystals), and the shear modulus 4%, mostly too high (57)."}, "notes": ["The constants are the independent ones, in Voigt's notation, with x along a and y in the plane of a and b.", "The first three moduli are a polycrystal's, as Hill's means of Reuss's and Voigt's bounds, and they give the sound speeds and the Debye temperature. The hydrostatic bulk modulus is a single crystal's, in the limit of zero pressure. The minimum conductivity is Cahill's estimate of what vibrations alone would carry in the same solid fully disordered, at high temperature, and isn't the crystal's.", "An elastically stable crystal can still have unstable vibrations.", "The remaining notes are on the crystal's structure and ground state.", "In our tests on oxides and fluorides of Cu or Ag that is beyond divalent, the gap in r²SCAN was typically 45 to 65% narrower than HSE06's, which may itself be too wide."], "caution": "Some of these results are doubtful; see the notes after them.", "values": {"bulk_modulus_GPa": 36.6, "shear_modulus_GPa": 11.8, "young_modulus_GPa": 31.9, "poisson_ratio": 0.35, "elastically_stable": true, "elastic_constants_GPa": {"C11": 55.2, "C12": 31.7, "C13": 23.1, "C22": 44.4, "C23": 31.6, "C33": 79.6, "C44": 12.1, "C55": 15.1, "C66": 25.6, "C14": -4.0, "C15": 4.6, "C16": 7.0, "C24": -7.6, "C25": 0.8, "C26": 9.2, "C34": 13.4, "C35": -0.7, "C36": -0.2, "C45": -2.4, "C46": -1.9, "C56": 5.3}, "density_g_per_cm3": 5.3, "hydrostatic_bulk_modulus_GPa": 34.2, "bulk_modulus_bounds_GPa": [34.2, 39.1], "shear_modulus_bounds_GPa": [6.8, 16.7], "universal_anisotropy_index": 7.5, "bulk_over_shear_modulus": 3.11, "young_moduli_along_x_y_z_GPa": [30.6, 9.2, 21.3], "linear_compressibilities_along_x_y_z_per_TPa": [7.74, 24.3, -2.64], "longitudinal_sound_speed_km_per_s": 3.14, "transverse_sound_speed_km_per_s": 1.49, "mean_sound_speed_km_per_s": 1.68, "debye_temperature_K": 201, "minimum_lattice_thermal_conductivity_W_per_m_K": 0.55}, "structure": {"cell": {"a": 4.646, "b": 6.231, "c": 7.628, "alpha": 89.76, "beta": 104.97, "gamma": 91.71}, "sites": [["Ag", "2i", -0.0047, 0.295, 0.1582], ["Ba", "2i", 0.3233, 0.2053, 0.6689], ["F", "2i", 0.2034, 0.9856, 0.3686], ["F", "2i", 0.2179, 0.4937, 0.3455], ["F", "2i", 0.2525, 0.8906, 0.0208], ["F", "2i", 0.2475, 0.3624, -0.0024], ["F", "2i", 0.2719, 0.7484, 0.6883]], "relaxed_in": "r²SCAN", "starting_structure": "a guess, made by putting other elements into another crystal's structure, and relaxing or resizing it with learned potentials"}, "ground_state": {"method": "r²SCAN", "program": "dft", "energy_above_hull_meV_per_atom": 7, "magnetic_order": "none"}, "notes_on_the_results": {"notes": ["The crystal is so anisotropic that its polycrystal's shear modulus, and what follows from that, is only a rough guide."]}, "run_times": {"this_property": ["r²SCAN relaxation in a fixed cell for the elastic constants, 13 runs (14 atoms, 90 k-points): from 9 s (1 step) to 24 s (6 steps) on 16 vCPUs (AMD EPYC), summing to 3.6 min."]}}